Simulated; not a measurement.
{"series": "Reactions with Si2H6 in the gas: exchange of ligands, by its Si–H, at a precursor's Br", "what_changes": "the precursor, which may be a fragment of one or the product of its earlier exchanges, and may never have been made", "about": "These values are gathered from the members' own records, and the series may have further members that aren't given here. A pair of members is compared in the methods that have both. The methods disagree on it if two put it in opposite orders, each by more than any stated margin, and it's otherwise too close to tell if one is within that margin. Signs are counted likewise. A percentage is null where the mean size is within the margin. Agreement between methods doesn't show that they're right.", "quantities": [{"quantity": "the reaction's enthalpy at 298 K, in kJ/mol", "methods_and_checks": ["Single points in def2-TZVPD in PySCF, on ωB97X-D3(BJ) structures (or in a few cases ωB97X-V's) that the learned potential OrbMol-v2 proposed, with harmonic thermal terms. Each is one reaction of free molecules in the gas, which was listed by rule, and the pair may react faster in another way. Against measurements on small molecules, ωB97M-V missed three of our five marks. Its reaction enthalpies are off by 7 kJ/mol on average (8%) in 27 cases with no transition metal, which passed, and by 20 (24%) in 14 with one, which missed. Its 16 rates of abstraction are off threefold on average, which passed. Its 12 other rates are off twentyfold, and their changes between like cases by 106%, which missed. The worst are its only two of transition metals: Ti(NMe2)4 with NH3 is ten million times too slow, for no known reason, and Fe(CO)4 with H2, which changes spin, 20,000 times too fast. Its 20 activation energies are off by 7 kJ/mol (42%), which missed. In that order CCSD(T), which lacks that Ti case, is off by 6%, 16%, elevenfold, eightfold and 21%. Four more cases have no calculated rate. Nearly all the rates are of silanes and germanes, and none is of Mo, W, Ru, Rh or Ir, nor of an exchange between centres, a silylation, an addition to an oxo or a transfer of O."], "members": [{"member": "BBr3 + Si2H6 → BHBr2 + SiH3SiH2Br", "ωB97M-V": -23.3, "PW6B95-D3(BJ)": -22.7, "PBE0-D3(BJ)": -21.2, "r²SCAN-D4": -19.4}, {"member": "MoBr4 + Si2H6 → MoHBr3 + SiH3SiH2Br (MoBr4 as a triplet) (MoHBr3 as a triplet)", "ωB97M-V": 24.9, "PW6B95-D3(BJ)": 39.6, "PBE0-D3(BJ)": 35.1, "r²SCAN-D4": 41.1}, {"member": "MoO2Br2 + Si2H6 → MoH(O)2Br + SiH3SiH2Br", "ωB97M-V": 40.6, "PW6B95-D3(BJ)": 52.2, "PBE0-D3(BJ)": 51.2, "r²SCAN-D4": 60.1}, {"member": "NbBr5 + Si2H6 → NbHBr4 + SiH3SiH2Br", "ωB97M-V": 0.8, "PW6B95-D3(BJ)": 17.6, "PBE0-D3(BJ)": 12.2, "r²SCAN-D4": 21.1}, {"member": "ScBr3 + Si2H6 → ScHBr2 + SiH3SiH2Br", "ωB97M-V": 129.7, "PW6B95-D3(BJ)": 139.0, "PBE0-D3(BJ)": 137.6, "r²SCAN-D4": 145.6}, {"member": "SiBr4 + Si2H6 → SiHBr3 + SiH3SiH2Br", "ωB97M-V": -4.8, "PW6B95-D3(BJ)": -4.7, "PBE0-D3(BJ)": -5.1, "r²SCAN-D4": -4.5}, {"member": "TaBr5 + Si2H6 → TaHBr4 + SiH3SiH2Br", "ωB97M-V": 22.4, "PW6B95-D3(BJ)": 34.0, "PBE0-D3(BJ)": 28.9, "r²SCAN-D4": 34.0}, {"member": "TiBr4 + Si2H6 → TiHBr3 + SiH3SiH2Br", "ωB97M-V": 76.5, "PW6B95-D3(BJ)": 93.2, "PBE0-D3(BJ)": 92.2, "r²SCAN-D4": 103.9}, {"member": "WBr5 + Si2H6 → WHBr4 + SiH3SiH2Br", "note": "Its own record has doubts.", "ωB97M-V": -15.2, "PW6B95-D3(BJ)": -2.0, "PBE0-D3(BJ)": -8.2, "r²SCAN-D4": -3.5}], "agreement": {"margin": 4.0, "all methods": {"on_each_member's_sign": {"agree": 7, "disagree": 0, "too_close_to_tell": 2}, "on_each_pair's_order": {"agree": 34, "disagree": 0, "too_close_to_tell": 2}}, "PW6B95-D3(BJ) against ωB97M-V": {"on_each_member's_sign": {"agree": 7, "disagree": 0, "too_close_to_tell": 2}, "on_each_pair's_order": {"agree": 34, "disagree": 0, "too_close_to_tell": 2}, "mean_difference": 10.5, "mean_absolute_difference_as_percent_of_the_mean_size": 28.0, "mean_absolute_difference_in_changes_between_members_as_percent_of_their_mean_size": 12.7}, "PBE0-D3(BJ) against ωB97M-V": {"on_each_member's_sign": {"agree": 8, "disagree": 0, "too_close_to_tell": 1}, "on_each_pair's_order": {"agree": 34, "disagree": 0, "too_close_to_tell": 2}, "mean_difference": 7.9, "mean_absolute_difference_as_percent_of_the_mean_size": 21.2, "mean_absolute_difference_in_changes_between_members_as_percent_of_their_mean_size": 10.3}, "r²SCAN-D4 against ωB97M-V": {"on_each_member's_sign": {"agree": 7, "disagree": 0, "too_close_to_tell": 2}, "on_each_pair's_order": {"agree": 34, "disagree": 0, "too_close_to_tell": 2}, "mean_difference": 14.1, "mean_absolute_difference_as_percent_of_the_mean_size": 37.5, "mean_absolute_difference_in_changes_between_members_as_percent_of_their_mean_size": 17.8}}}, {"quantity": "the enthalpy of the fastest path's highest saddle over the free reactants at 298 K, in kJ/mol", "methods_and_checks": ["Single points in def2-TZVPD in PySCF, on ωB97X-D3(BJ) structures (or in a few cases ωB97X-V's) that the learned potential OrbMol-v2 proposed, with harmonic thermal terms. Each is one reaction of free molecules in the gas, which was listed by rule, and the pair may react faster in another way. Against measurements on small molecules, ωB97M-V missed three of our five marks. Its reaction enthalpies are off by 7 kJ/mol on average (8%) in 27 cases with no transition metal, which passed, and by 20 (24%) in 14 with one, which missed. Its 16 rates of abstraction are off threefold on average, which passed. Its 12 other rates are off twentyfold, and their changes between like cases by 106%, which missed. The worst are its only two of transition metals: Ti(NMe2)4 with NH3 is ten million times too slow, for no known reason, and Fe(CO)4 with H2, which changes spin, 20,000 times too fast. Its 20 activation energies are off by 7 kJ/mol (42%), which missed. In that order CCSD(T), which lacks that Ti case, is off by 6%, 16%, elevenfold, eightfold and 21%. Four more cases have no calculated rate. Nearly all the rates are of silanes and germanes, and none is of Mo, W, Ru, Rh or Ir, nor of an exchange between centres, a silylation, an addition to an oxo or a transfer of O."], "members": [{"member": "BBr3 + Si2H6 → BHBr2 + SiH3SiH2Br", "ωB97M-V": 74.0, "PW6B95-D3(BJ)": 66.5, "PBE0-D3(BJ)": 62.7, "r²SCAN-D4": 75.7}, {"member": "MoBr4 + Si2H6 → MoHBr3 + SiH3SiH2Br (MoBr4 as a triplet) (MoHBr3 as a triplet)", "ωB97M-V": 91.7, "PW6B95-D3(BJ)": 79.8, "PBE0-D3(BJ)": 79.0, "r²SCAN-D4": 91.8}, {"member": "MoO2Br2 + Si2H6 → MoH(O)2Br + SiH3SiH2Br", "ωB97M-V": 108.7, "PW6B95-D3(BJ)": 102.8, "PBE0-D3(BJ)": 98.6, "r²SCAN-D4": 108.6}, {"member": "NbBr5 + Si2H6 → NbHBr4 + SiH3SiH2Br", "ωB97M-V": 56.9, "PW6B95-D3(BJ)": 51.4, "PBE0-D3(BJ)": 50.6, "r²SCAN-D4": 65.7}, {"member": "SiBr4 + Si2H6 → SiHBr3 + SiH3SiH2Br", "ωB97M-V": 174.2, "PW6B95-D3(BJ)": 158.1, "PBE0-D3(BJ)": 153.1, "r²SCAN-D4": 161.8}, {"member": "TaBr5 + Si2H6 → TaHBr4 + SiH3SiH2Br", "ωB97M-V": 64.2, "PW6B95-D3(BJ)": 58.5, "PBE0-D3(BJ)": 57.6, "r²SCAN-D4": 71.1}, {"member": "TiBr4 + Si2H6 → TiHBr3 + SiH3SiH2Br", "ωB97M-V": 115.1, "PW6B95-D3(BJ)": 104.8, "PBE0-D3(BJ)": 100.8, "r²SCAN-D4": 114.0}, {"member": "WBr5 + Si2H6 → WHBr4 + SiH3SiH2Br", "note": "Its own record has doubts.", "ωB97M-V": 42.5, "PW6B95-D3(BJ)": 36.5, "PBE0-D3(BJ)": 35.7, "r²SCAN-D4": 51.8}], "agreement": {"margin": 4.0, "all methods": {"on_each_member's_sign": {"agree": 8, "disagree": 0}, "on_each_pair's_order": {"agree": 27, "disagree": 0, "too_close_to_tell": 1}}, "PW6B95-D3(BJ) against ωB97M-V": {"on_each_member's_sign": {"agree": 8, "disagree": 0}, "on_each_pair's_order": {"agree": 27, "disagree": 0, "too_close_to_tell": 1}, "mean_difference": -8.61, "mean_absolute_difference_as_percent_of_the_mean_size": 9.5, "mean_absolute_difference_in_changes_between_members_as_percent_of_their_mean_size": 8.8}, "PBE0-D3(BJ) against ωB97M-V": {"on_each_member's_sign": {"agree": 8, "disagree": 0}, "on_each_pair's_order": {"agree": 27, "disagree": 0, "too_close_to_tell": 1}, "mean_difference": -11.1, "mean_absolute_difference_as_percent_of_the_mean_size": 12.3, "mean_absolute_difference_in_changes_between_members_as_percent_of_their_mean_size": 11.8}, "r²SCAN-D4 against ωB97M-V": {"on_each_member's_sign": {"agree": 8, "disagree": 0}, "on_each_pair's_order": {"agree": 28, "disagree": 0}, "mean_difference": 1.65, "mean_absolute_difference_as_percent_of_the_mean_size": 5.6, "mean_absolute_difference_in_changes_between_members_as_percent_of_their_mean_size": 16.4}}}]}